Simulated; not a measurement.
{"material": "amorphous Si₅₆Y₄₄ oxynitride with 16% N", "family": "silicate, aluminate and oxynitride glasses", "design": {"Al": 0, "Mg": 0, "Sr": 0, "La": 0, "Y": 44, "Sc": 0, "Ta": 0, "Ti": 0, "nitrogen": 16}, "nominal_atomic_percent": {"Si": 21.15, "Y": 16.61, "O": 52.28, "N": 9.96}, "method": "One small cell of this glass, which a learned potential quenched from the melt. r²SCAN in the DFT code relaxed the atoms without spin, in a cell whose volume the potential had set, and HSE06 was run on the result. A gap lies between a cell's highest filled and lowest empty levels at Γ, so tail and defect states count. The formation energy is from the elements' crystals and O₂ and N₂ molecules, with no correction. The quench is many orders of magnitude faster than any real melt's, and the glass has no hydrogen or pores, so a deposited film may be denser or lighter. This composition may crystallise, unmix or lose nitrogen when it is really melted.", "check_against_measurements": "None of these values has been checked against measurements.", "atoms_in_the_cell": {"N": 8, "O": 43, "Si": 17, "Y": 14}, "shows_crystalline_order": false, "formation_energy_ev_per_atom": -3.023, "r2scan_gap_ev": 3.871, "hse06_gap_ev": 4.779, "relaxation": {"converged": true, "steps": 7, "energy_change_ev": -0.132, "largest_force_left_ev_per_angstrom": 0.058}, "structure_from_the_learned_potential": {"cubic_cell_side_angstrom": 10.291, "positions_angstrom": {"N": [[7.124, 7.414, 5.637], [8.165, 8.995, 0.587], [8.139, 7.119, 8.801], [6.504, 3.762, 0.679], [10.272, 5.269, 8.699], [1.965, 3.311, 7.157], [6.739, 9.157, 3.401], [2.379, 0.678, 0.754]], "O": [[6.889, 5.054, 7.327], [5.448, 4.165, 5.236], [9.95, 2.7, 4.571], [8.606, 5.326, 1.043], [3.41, 5.99, 1.608], [2.391, 4.501, 9.549], [0.425, 8.153, 8.589], [4.27, 8.118, 3.871], [0.492, 4.87, 3.268], [9.366, 7.392, 4.054], [8.283, 10.019, 5.513], [9.68, 7.11, 6.571], [8.463, 9.86, 8.228], [2.092, 6.042, 7.372], [4.054, 1.86, 5.428], [9.246, 10.265, 2.822], [7.89, 2.415, 9.112], [7.288, 2.508, 6.143], [3.643, 3.665, 3.584], [2.463, 0.818, 3.7], [5.608, 1.489, 9.89], [1.47, 0.801, 6.321], [8.295, 3.643, 2.955], [1.941, 8.935, 2.433], [1.703, 8.316, 5.718], [4.365, 10.059, 2.063], [10.105, 0.372, 0.394], [8.777, 5.099, 5.096], [5.351, 3.119, 7.772], [3.24, 8.099, 10.173], [6.158, 9.032, 8.896], [3.41, 0.73, 7.966], [3.985, 7.748, 6.76], [1.037, 1.442, 8.857], [5.966, 2.142, 3.509], [5.362, 7.783, 1.432], [0.314, 7.066, 1.486], [0.555, 2.874, 0.865], [2.733, 6.119, 4.872], [6.648, 5.703, 2.715], [7.732, 1.361, 1.301], [5.796, 9.808, 6.023], [4.959, 6.1, 9.624]], "Si": [[1.563, 4.677, 8.11], [2.633, 7.03, 6.234], [2.072, 1.672, 7.621], [6.299, 3.729, 6.589], [4.208, 6.945, 0.534], [7.796, 8.754, 9.262], [8.773, 0.087, 1.306], [7.408, 4.543, 1.879], [4.815, 2.813, 4.366], [5.225, 8.823, 2.765], [1.004, 1.502, 0.204], [8.622, 6.715, 5.354], [6.965, 9.038, 5.104], [9.757, 6.868, 8.23], [2.719, 0.074, 2.312], [6.958, 2.213, 0.153], [9.513, 4.143, 3.983]], "Y": [[7.972, 1.417, 3.937], [1.087, 8.693, 0.346], [10.16, 9.503, 6.726], [8.097, 4.697, 9.19], [4.512, 3.884, 9.597], [0.798, 4.985, 0.874], [1.223, 7.204, 3.545], [1.905, 2.685, 4.818], [5.939, 7.13, 7.609], [4.541, 5.779, 3.608], [8.14, 7.485, 2.187], [4.242, 10.11, 9.85], [6.779, 0.934, 7.596], [3.554, 9.951, 5.641]]}}, "structure_relaxed_by_dft": {"cubic_cell_side_angstrom": 10.291, "positions_angstrom": {"N": [[7.151, 7.424, 5.663], [8.193, 9.004, 0.561], [8.145, 7.1, 8.793], [6.523, 3.75, 0.685], [0.021, 5.278, 8.7], [1.945, 3.321, 7.112], [6.687, 9.095, 3.409], [2.408, 0.767, 0.738]], "O": [[6.904, 5.042, 7.353], [5.456, 4.166, 5.25], [9.967, 2.715, 4.557], [8.604, 5.358, 1.035], [3.281, 6.021, 1.642], [2.388, 4.443, 9.555], [0.405, 8.169, 8.55], [4.164, 8.159, 3.861], [0.508, 4.881, 3.266], [9.398, 7.422, 4.07], [8.264, 10.028, 5.49], [9.697, 7.07, 6.569], [8.478, 9.83, 8.193], [2.153, 6.046, 7.406], [4.047, 1.867, 5.438], [9.231, 10.209, 2.811], [7.907, 2.394, 9.133], [7.278, 2.516, 6.168], [3.698, 3.647, 3.552], [2.494, 0.819, 3.7], [5.638, 1.467, 9.897], [1.456, 0.786, 6.355], [8.308, 3.654, 2.941], [1.913, 8.995, 2.368], [1.713, 8.296, 5.712], [4.36, 10.053, 2.026], [10.124, 0.394, 0.406], [8.784, 5.107, 5.069], [5.333, 3.123, 7.785], [3.213, 8.094, 10.154], [6.169, 9.002, 8.901], [3.374, 0.781, 8.032], [4.013, 7.737, 6.707], [0.997, 1.545, 8.876], [5.991, 2.095, 3.569], [5.288, 7.721, 1.471], [0.286, 7.108, 1.483], [0.526, 2.899, 0.914], [2.729, 6.093, 4.869], [6.645, 5.707, 2.711], [7.753, 1.365, 1.33], [5.786, 9.8, 6.026], [4.891, 6.038, 9.684]], "Si": [[1.591, 4.669, 8.108], [2.652, 7.011, 6.223], [2.03, 1.695, 7.63], [6.286, 3.73, 6.613], [4.131, 6.926, 0.549], [7.808, 8.731, 9.243], [8.787, 0.089, 1.299], [7.42, 4.562, 1.873], [4.84, 2.801, 4.382], [5.174, 8.801, 2.762], [0.993, 1.553, 0.217], [8.641, 6.713, 5.344], [6.946, 9.033, 5.1], [9.761, 6.857, 8.226], [2.725, 0.112, 2.285], [6.979, 2.199, 0.17], [9.524, 4.151, 3.965]], "Y": [[8.015, 1.436, 3.935], [1.047, 8.715, 0.321], [10.15, 9.471, 6.686], [8.142, 4.657, 9.191], [4.513, 3.815, 9.633], [0.817, 5.006, 0.9], [1.27, 7.256, 3.515], [1.931, 2.722, 4.785], [5.957, 7.105, 7.602], [4.536, 5.78, 3.602], [8.184, 7.496, 2.185], [4.236, 10.102, 9.854], [6.806, 0.926, 7.589], [3.556, 9.941, 5.626]]}}, "run_times": ["a learned potential's quench at 7 K/ps in LAMMPS, 4 melts to a run, 4 runs (397 to 400 atoms): 4,588 to 5,356 s each on 4 vCPUs (AMD EPYC).", "a learned potential's quench of 6 small cells in LAMMPS (82 atoms): 295 s on 4 vCPUs (AMD EPYC).", "r²SCAN relaxation, 6 runs (77 to 82 atoms): 20 to 234 s each on 16 vCPUs (AMD EPYC, Intel Xeon).", "r²SCAN single point, 6 runs (77 to 82 atoms): 6 to 10 s each on 16 vCPUs (AMD EPYC).", "HSE06 single point, 6 runs (77 to 82 atoms): 14 to 24 s each on 16 vCPUs (AMD EPYC, Intel Xeon)."]}